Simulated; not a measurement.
{"material": "Fm-3m KCl(100) on P-3m1 CaCd₂As₂(0001)", "family": "junctions of semiconductors and insulators", "design": {"substrate": "CaCd2As2", "film": "KCl", "fit": 1}, "method": "One abrupt interface between two stoichiometric slabs in vacuum, at 0 K, with the film strained to the substrate. Indices are on the axes of each space group's standard setting. Each crystal was relaxed beforehand in r²SCAN+rVV10 in VASP. The learned potential PET-MAD ranked its faces and endings, and with D3 chose the arrangement, and but for magnetic metals and some other magnets set the film's thinning and inner displacements and each slab's far face, which DFT holds as they are. r²SCAN+rVV10 in our DFT code (PAW, 480 eV, dipole correction) relaxed up to 6 Å on each side of the interface, and the same atoms of each slab alone, for up to three pairs of endings. The values are those of the pair with the highest work of separation less the cost of its two cuts, which is the potential's less what the bare slabs gain in DFT. Band edges are those of the unstrained bulk crystals in HSE06, plus any spin–orbit shift from r²SCAN in VASP, lined up by the atoms' potentials in each slab's middle, and followed to the interface along any field there.", "check_against_measurements": {"summary": "The valence offsets were compared with published measurements on 103 pairs, whatever face was measured, and the conduction offsets on 40, many of them derived from measured gaps. They were 0.91 and 0.93 eV off (root mean square). Half of the valence offsets were within 0.38 eV, but 19 missed by over 1 eV, and the worst by 3.9 eV. Sorted afterwards, those with a face that is said to be made neutral by a partly filled plane, or with a warning of a field, did no better than predicting no change, and those with a gap of over 6 eV were about 1.2 eV off. The work and the dipole are unchecked. About a fifth of the library was added after this comparison: most of its magnets, ordered alloys and semimetals, every crystal of over 24 atoms, and those with Pr, Nd or a noble gas.", "properties": {"valence offset": {"bar": "missed, with a mean error in a change of 0.92 eV, against a bar of 0.35 and 1.76 for predicting no change", "least_change_taken_as_resolved": "0.95 eV"}, "conduction offset": {"bar": "missed, with a mean error in a change of 0.70 eV, against a bar of 0.35 and 1.42 for predicting no change", "least_change_taken_as_resolved": "0.95 eV"}}}, "known_limit": "Our DFT code often warns that a k-mesh, which is shifted off Γ, lacks the crystal's symmetry. For 107 bulk crystals with that warning, the HSE06 gaps were within 0.1 eV of VASP's. Its effect on the slabs is untested.", "warnings": ["Nothing tests how far the two crystals would react in time, or whether this interface could be grown. Other faces, endings or oxygen contents can give very different values."], "substrate": {"formula": "CaCd2As2", "space_group": "P-3m1", "lattice_lengths_A": [4.398, 4.398, 7.155], "face": "(0001)", "cells_in_the_ending": 1, "outer_planes_before_relaxing": "Cd, As at 0.9 Å, Ca at 2.6 Å", "on_the_relaxed_bare_face": "each element's outermost atom lies at a depth of 0.0 Å for Cd, 0.6 Å for As and 2.4 Å for Ca", "hse06_gap_eV": 0.91, "r2scan_rvv10_gap_without_spin_orbit_coupling_eV": 0.77, "spin_orbit_coupling_included": true, "bare_ionisation_energy_eV": 4.23, "bare_electron_affinity_eV": 3.32}, "film": {"formula": "KCl", "space_group": "Fm-3m", "lattice_lengths_A": [6.24, 6.24, 6.24], "face": "(100)", "cells_in_the_ending": 1, "outer_planes_before_relaxing": "KCl, KCl at 3.1 Å", "on_the_relaxed_bare_face": "each element's outermost atom lies at a depth of 0.0 Å for Cl and 0.0 Å for K", "note": "The lattice lengths are the unstrained crystal's, and the bare levels the strained film's.", "hse06_gap_eV": 6.59, "r2scan_rvv10_gap_without_spin_orbit_coupling_eV": 5.81, "spin_orbit_coupling_included": false, "bare_ionisation_energy_eV": 7.17, "bare_electron_affinity_eV": 0.58}, "fit": "5 cells of KCl(100) on 6 of CaCd₂As₂(0001), with [011] along [11-20], in 100.5 Å² and 180 atoms; the film is strained by +3.6% and −0.3% in the plane and −0.2% along its normal", "values": {"valence_offset_eV": -3.87, "conduction_offset_eV": 1.82, "work_of_separation_J_per_m2": 0.31, "shortest_distance_across_A": 2.89, "interface_dipole_eV": -0.93, "alignment": "straddling (type I), with the lower conduction edge in CaCd₂As₂ and the higher valence edge in CaCd₂As₂"}, "standard_errors": {}, "definitions": {"valence_offset_eV": "The film's valence edge less the substrate's.", "conduction_offset_eV": "The film's conduction edge less the substrate's.", "work_of_separation_J_per_m2": "The energy to part the interface into two relaxed slabs, with the film still strained.", "shortest_distance_across_A": "The shortest distance between an atom of the substrate and one of the film.", "interface_dipole_eV": "How far joining raises the film's levels against the substrate's, from where a common vacuum level puts them."}, "search": ["the learned potential PET-MAD, with D3's dispersion, relaxed 32 placings, and has a work of separation of 0.34 J/m² for this one", "CaCd₂As₂ ends, before relaxing and in one cell of its face, in Cd, As at 0.9 Å, Ca at 2.6 Å", "KCl ends, before relaxing and in one cell of its face, in KCl, KCl at 3.1 Å"], "other_endings": [], "bonding": "shortest distance across 2.89 Å (Cl–Cd, the film's atom first); contacts within 1.17 times their covalent radii and 0.7 Å of both atoms' shortest: K–Cd 6.0 per nm² at 3.41–3.62 Å, K–As 3.0 per nm² at 3.59–3.73 Å", "structure": {"cell_A": [[4.398, 0.0, 0.0], [0.0, 22.851, 0.0], [0.0, 0.0, 60.48]], "symbols": "Cd As Ca As Cd Cd As Ca As Cd Cd As Ca As Cd Cd As Ca As Cd Cd As Ca As Cd Cd As Ca As Cd Cd As Ca As Cd Cd As Ca As Cd Cd As Ca As Cd Cd As Ca As Cd Cd As Ca As Cd Cd As Ca As Cd Cd As Ca As Cd Cd As Ca As Cd Cd As Ca As Cd Cd As Ca As Cd Cd As Ca As Cd Cd As Ca As Cd Cd As Ca As Cd Cd As Ca As Cd Cd As Ca As Cd Cd As Ca As Cd Cd As Ca As Cd Cd As Ca As Cd K Cl K Cl K Cl K Cl K Cl K Cl K Cl K Cl K Cl K Cl K Cl K Cl K Cl K Cl K Cl K Cl K Cl K Cl K Cl K Cl K Cl K Cl K Cl K Cl K Cl K Cl K Cl K Cl K Cl K Cl", "substrate_atoms": 120, "positions_from_the_learned_potential_A": [[2.2, 1.27, 7.92], [4.39, 2.54, 8.49], [0.0, 0.0, 10.3], [2.2, 1.27, 11.98], [0.0, 2.54, 12.89], [2.2, 1.27, 14.79], [0.0, 2.54, 15.73], [0.0, 0.0, 17.42], [2.2, 1.27, 19.11], [0.0, 2.54, 20.04], [2.2, 1.27, 21.95], [0.0, 2.54, 22.89], [0.0, 0.0, 24.57], [2.2, 1.27, 26.26], [0.0, 2.54, 27.2], [2.2, 1.27, 29.1], [4.39, 2.54, 30.04], [0.0, 22.83, 31.78], [2.32, 1.22, 33.6], [0.17, 2.57, 34.25], [4.4, 5.08, 7.92], [2.19, 6.35, 8.49], [2.2, 3.81, 10.3], [4.4, 5.08, 11.98], [2.2, 6.35, 12.89], [4.4, 5.08, 14.79], [2.2, 6.35, 15.73], [2.2, 3.81, 17.42], [4.4, 5.08, 19.11], [2.2, 6.35, 20.04], [4.4, 5.08, 21.95], [2.2, 6.35, 22.89], [2.2, 3.81, 24.57], [4.4, 5.08, 26.26], [2.2, 6.35, 27.2], [4.4, 5.08, 29.1], [2.19, 6.34, 30.03], [2.19, 3.79, 31.77], [4.23, 5.12, 33.6], [1.98, 6.46, 34.23], [2.2, 8.89, 7.92], [4.39, 10.16, 8.49], [0.0, 7.62, 10.3], [2.2, 8.89, 11.98], [0.0, 10.16, 12.89], [2.2, 8.89, 14.79], [0.0, 10.16, 15.73], [0.0, 7.62, 17.42], [2.2, 8.89, 19.11], [0.0, 10.16, 20.04], [2.2, 8.89, 21.95], [0.0, 10.16, 22.89], [0.0, 7.62, 24.57], [2.2, 8.89, 26.26], [0.0, 10.16, 27.2], [2.2, 8.89, 29.1], [0.0, 10.14, 30.01], [4.38, 7.58, 31.7], [2.32, 8.94, 33.5], [0.16, 10.25, 33.96], [4.4, 12.7, 7.92], [2.19, 13.97, 8.49], [2.2, 11.43, 10.3], [4.4, 12.7, 11.98], [2.2, 13.96, 12.89], [0.0, 12.7, 14.79], [2.2, 13.96, 15.73], [2.2, 11.43, 17.42], [0.0, 12.7, 19.11], [2.2, 13.96, 20.04], [0.0, 12.7, 21.95], [2.2, 13.96, 22.89], [2.2, 11.43, 24.57], [0.0, 12.7, 26.26], [2.2, 13.96, 27.2], [0.0, 12.7, 29.1], [2.2, 13.96, 30.0], [2.21, 11.42, 31.59], [4.29, 12.73, 33.37], [2.07, 13.99, 33.82], [2.2, 16.51, 7.92], [4.39, 17.77, 8.49], [0.0, 15.24, 10.3], [2.2, 16.5, 11.98], [0.0, 17.77, 12.89], [2.2, 16.5, 14.79], [0.0, 17.77, 15.73], [0.0, 15.23, 17.42], [2.2, 16.5, 19.11], [0.0, 17.77, 20.04], [2.2, 16.5, 21.95], [0.0, 17.77, 22.89], [0.0, 15.23, 24.57], [2.2, 16.5, 26.26], [0.0, 17.77, 27.2], [2.2, 16.5, 29.1], [4.39, 17.79, 30.0], [0.01, 15.3, 31.59], [2.36, 16.5, 33.39], [0.19, 17.62, 34.25], [4.4, 20.31, 7.92], [2.19, 21.58, 8.49], [2.2, 19.05, 10.3], [4.4, 20.31, 11.98], [2.2, 21.58, 12.89], [4.4, 20.31, 14.79], [2.2, 21.58, 15.73], [2.2, 19.04, 17.42], [4.4, 20.31, 19.11], [2.2, 21.58, 20.04], [4.4, 20.31, 21.95], [2.2, 21.58, 22.89], [2.2, 19.04, 24.57], [4.4, 20.31, 26.26], [2.2, 21.58, 27.2], [4.4, 20.31, 29.1], [2.2, 21.58, 30.04], [2.17, 19.04, 31.73], [4.25, 20.19, 33.58], [2.01, 21.5, 34.24], [1.05, 21.11, 52.54], [3.25, 0.55, 52.56], [3.26, 0.56, 49.45], [1.04, 21.11, 49.45], [1.05, 21.11, 46.33], [3.25, 0.55, 46.33], [3.25, 0.55, 43.22], [1.05, 21.11, 43.22], [1.03, 21.16, 40.14], [3.25, 0.58, 40.1], [3.24, 0.64, 37.02], [1.11, 21.34, 37.03], [1.05, 16.54, 52.54], [3.25, 18.83, 52.56], [3.26, 18.84, 49.45], [1.04, 16.54, 49.45], [1.05, 16.54, 46.33], [3.25, 18.83, 46.33], [3.25, 18.83, 43.22], [1.05, 16.54, 43.22], [1.02, 16.59, 40.08], [3.21, 18.88, 40.07], [3.05, 19.05, 36.99], [0.71, 16.83, 36.91], [1.05, 11.97, 52.54], [3.25, 14.26, 52.56], [3.26, 14.27, 49.45], [1.04, 11.97, 49.45], [1.05, 11.97, 46.33], [3.25, 14.26, 46.33], [3.25, 14.26, 43.22], [1.05, 11.97, 43.22], [1.07, 11.94, 40.13], [3.24, 14.28, 40.02], [3.48, 14.11, 36.94], [1.15, 11.81, 37.06], [1.05, 7.4, 52.54], [3.25, 9.69, 52.56], [3.26, 9.7, 49.45], [1.04, 7.4, 49.45], [1.05, 7.4, 46.33], [3.25, 9.69, 46.33], [3.25, 9.69, 43.22], [1.05, 7.4, 43.22], [1.08, 7.36, 40.14], [3.28, 9.63, 40.1], [3.23, 9.53, 37.05], [1.19, 7.19, 36.98], [1.05, 2.83, 52.54], [3.25, 5.12, 52.56], [3.26, 5.13, 49.45], [1.04, 2.83, 49.45], [1.05, 2.83, 46.33], [3.25, 5.12, 46.33], [3.25, 5.12, 43.22], [1.05, 2.83, 43.22], [1.05, 2.83, 40.16], [3.27, 5.09, 40.11], [3.35, 5.01, 37.06], [0.99, 2.81, 37.02]], "relaxed_positions_A": [[2.2, 1.27, 7.92], [4.39, 2.54, 8.49], [0.0, 0.0, 10.3], [2.2, 1.27, 11.98], [0.0, 2.54, 12.89], [2.2, 1.27, 14.79], [0.0, 2.54, 15.73], [0.0, 0.0, 17.42], [2.2, 1.27, 19.11], [0.0, 2.54, 20.04], [2.2, 1.27, 21.95], [0.0, 2.54, 22.89], [0.0, 0.0, 24.57], [2.2, 1.27, 26.26], [0.0, 2.54, 27.2], [2.2, 1.27, 29.1], [4.4, 2.54, 30.05], [0.0, 22.83, 31.78], [2.31, 1.23, 33.6], [0.14, 2.57, 34.26], [4.4, 5.08, 7.92], [2.19, 6.35, 8.49], [2.2, 3.81, 10.3], [4.4, 5.08, 11.98], [2.2, 6.35, 12.89], [4.4, 5.08, 14.79], [2.2, 6.35, 15.73], [2.2, 3.81, 17.42], [4.4, 5.08, 19.11], [2.2, 6.35, 20.04], [4.4, 5.08, 21.95], [2.2, 6.35, 22.89], [2.2, 3.81, 24.57], [4.4, 5.08, 26.26], [2.2, 6.35, 27.2], [4.4, 5.08, 29.1], [2.19, 6.34, 30.04], [2.19, 3.8, 31.77], [4.25, 5.12, 33.6], [2.01, 6.45, 34.24], [2.2, 8.89, 7.92], [4.39, 10.16, 8.49], [0.0, 7.62, 10.3], [2.2, 8.89, 11.98], [0.0, 10.16, 12.89], [2.2, 8.89, 14.79], [0.0, 10.16, 15.73], [0.0, 7.62, 17.42], [2.2, 8.89, 19.11], [0.0, 10.16, 20.04], [2.2, 8.89, 21.95], [0.0, 10.16, 22.89], [0.0, 7.62, 24.57], [2.2, 8.89, 26.26], [0.0, 10.16, 27.2], [2.2, 8.89, 29.1], [0.0, 10.14, 30.02], [4.38, 7.59, 31.71], [2.3, 8.95, 33.5], [0.13, 10.25, 33.98], [4.4, 12.7, 7.92], [2.19, 13.97, 8.49], [2.2, 11.43, 10.3], [4.4, 12.7, 11.98], [2.2, 13.96, 12.89], [0.0, 12.7, 14.79], [2.2, 13.96, 15.73], [2.2, 11.43, 17.42], [0.0, 12.7, 19.11], [2.2, 13.96, 20.04], [0.0, 12.7, 21.95], [2.2, 13.96, 22.89], [2.2, 11.43, 24.57], [0.0, 12.7, 26.26], [2.2, 13.96, 27.2], [0.0, 12.7, 29.1], [2.2, 13.96, 30.0], [2.21, 11.42, 31.62], [4.31, 12.74, 33.38], [2.1, 13.99, 33.84], [2.2, 16.51, 7.92], [4.39, 17.77, 8.49], [0.0, 15.24, 10.3], [2.2, 16.5, 11.98], [0.0, 17.77, 12.89], [2.2, 16.5, 14.79], [0.0, 17.77, 15.73], [0.0, 15.23, 17.42], [2.2, 16.5, 19.11], [0.0, 17.77, 20.04], [2.2, 16.5, 21.95], [0.0, 17.77, 22.89], [0.0, 15.23, 24.57], [2.2, 16.5, 26.26], [0.0, 17.77, 27.2], [2.2, 16.5, 29.1], [4.4, 17.78, 30.01], [0.01, 15.29, 31.61], [2.33, 16.51, 33.38], [0.16, 17.63, 34.24], [4.4, 20.31, 7.92], [2.19, 21.58, 8.49], [2.2, 19.05, 10.3], [4.4, 20.31, 11.98], [2.2, 21.58, 12.89], [4.4, 20.31, 14.79], [2.2, 21.58, 15.73], [2.2, 19.04, 17.42], [4.4, 20.31, 19.11], [2.2, 21.58, 20.04], [4.4, 20.31, 21.95], [2.2, 21.58, 22.89], [2.2, 19.04, 24.57], [4.4, 20.31, 26.26], [2.2, 21.58, 27.2], [4.4, 20.31, 29.1], [2.2, 21.58, 30.05], [2.18, 19.04, 31.73], [4.27, 20.2, 33.59], [2.04, 21.51, 34.25], [1.05, 21.11, 52.56], [3.25, 0.55, 52.58], [3.26, 0.56, 49.47], [1.04, 21.11, 49.47], [1.05, 21.11, 46.35], [3.25, 0.55, 46.35], [3.25, 0.55, 43.23], [1.05, 21.11, 43.23], [1.03, 21.16, 40.15], [3.25, 0.58, 40.15], [3.25, 0.63, 37.04], [1.1, 21.34, 37.08], [1.05, 16.54, 52.56], [3.25, 18.83, 52.58], [3.26, 18.84, 49.47], [1.04, 16.54, 49.47], [1.05, 16.54, 46.35], [3.25, 18.83, 46.35], [3.25, 18.83, 43.23], [1.05, 16.54, 43.23], [1.03, 16.59, 40.07], [3.22, 18.88, 40.12], [3.05, 19.04, 37.0], [0.73, 16.81, 36.96], [1.05, 11.97, 52.56], [3.25, 14.26, 52.58], [3.26, 14.27, 49.47], [1.04, 11.97, 49.47], [1.05, 11.97, 46.35], [3.25, 14.26, 46.35], [3.25, 14.26, 43.23], [1.05, 11.97, 43.23], [1.07, 11.95, 40.13], [3.25, 14.28, 40.08], [3.47, 14.11, 36.96], [1.16, 11.82, 37.1], [1.05, 7.4, 52.56], [3.25, 9.69, 52.58], [3.26, 9.7, 49.47], [1.04, 7.4, 49.47], [1.05, 7.4, 46.35], [3.25, 9.69, 46.35], [3.25, 9.69, 43.23], [1.05, 7.4, 43.23], [1.08, 7.36, 40.14], [3.28, 9.63, 40.15], [3.24, 9.53, 37.06], [1.18, 7.2, 37.03], [1.05, 2.83, 52.56], [3.25, 5.12, 52.58], [3.26, 5.13, 49.47], [1.04, 2.83, 49.47], [1.05, 2.83, 46.35], [3.25, 5.12, 46.35], [3.25, 5.12, 43.23], [1.05, 2.83, 43.23], [1.06, 2.83, 40.16], [3.27, 5.09, 40.15], [3.35, 5.01, 37.07], [1.01, 2.81, 37.06]], "largest_force_eV_per_A": 0.035}, "run_times": ["structure search with the learned potential PET-MAD and D3 (180 atoms): 209 s on 16 vCPUs (AMD EPYC).", "r²SCAN+rVV10 potentials and edges of a bulk crystal in our DFT code, 2 runs (2 to 5 atoms): 4 to 8 s each on 16 vCPUs (AMD EPYC).", "HSE06 band edges of a bulk crystal in our DFT code, 2 runs (2 to 5 atoms): 7 to 9 s each on 16 vCPUs (AMD EPYC).", "r²SCAN+rVV10 relaxation of a slab in our DFT code, 3 runs (60 to 180 atoms): 53 to 1,120 s each on 16 vCPUs (AMD EPYC, Intel Xeon).", "r²SCAN+rVV10 single point of a slab in our DFT code (180 atoms): 486 s on 60 vCPUs (Intel Xeon).", "r²SCAN+rVV10 single point of a slab in our DFT code, 2 runs (60 to 120 atoms): 34 to 221 s each on 16 vCPUs (AMD EPYC)."]}